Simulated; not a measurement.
{"series": "Al in place of Ir at the dislocations of Ir", "what_changes": "the dislocation", "about": "These values are gathered from the members' own records, and the series may have further members that aren't given here. A pair of members is compared in the methods that have both. The methods disagree on it if two put it in opposite orders, each by more than any stated margin, and it's otherwise too close to tell if one is within that margin. Signs are counted likewise. A percentage is null where the mean size is within the margin. Agreement between methods doesn't show that they're right.", "quantities": [{"quantity": "the binding energy at the best place found, in eV (positive for attraction)", "methods_and_checks": ["Plane-wave PAW DFT, on periodic arrays of dislocations 1 to 4 nm apart. PBEsol relaxed the structures, or RPBE those of Fe, Co and Ni, and the other methods are single points. This kind of calculation narrowly missed its check against measurements. r²SCAN gave 9 of 13 bindings within a factor of 1.5 (median error 18%), while H in Al, N in Fe, O in Ta and Ag in Al were 36 to 70% too weak. Differences between like cases had 13 of 16 signs right, but a median error of 53%, where 50% was allowed. That covers only the hosts Al, Fe, Ni, Cu, Ag, Ta and W."], "members": [{"member": "1/2⟨110⟩ 60° dislocation", "r²SCAN": 0.4}, {"member": "1/2⟨110⟩ edge dislocation"}]}]}